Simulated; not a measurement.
{"series": "In at the Σ11 (113)[1-10] symmetric tilt boundary of fcc metals", "what_changes": "the host", "about": "These values are gathered from the members' own records, and the series may have further members that aren't given here. A pair of members is compared in the methods that have both. The methods disagree on it if two put it in opposite orders, each by more than any stated margin, and it's otherwise too close to tell if one is within that margin. Signs are counted likewise. A percentage is null where the mean size is within the margin. Agreement between methods doesn't show that they're right.", "quantities": [{"quantity": "segregation energy, in eV: the guest's lowest form at the boundary less its lowest in the bulk, so negative where it's bound", "methods_and_checks": ["r²SCAN relaxations, from a learned potential's search, with the other methods as single points on those structures, scaled to their own lattices. They're at 0 K, with one guest in a small periodic cell. In our tests on 14 cases in metals, twice the area moved the lowest segregation energy by 0.04 eV on average (6% of the mean size, and at most 0.20 eV), and the change in the work of separation by 0.05 eV on average (5% of the mean size, and at most 0.39 eV). Harder searches on other potentials found a form over 0.05 eV lower, in the bulk or at the boundary, in none of 40 random cases, and on the faces in 1 of 40. This sort missed its lab check, of segregation energies in metals. Differences between guests' enthalpies in one metal were off by 0.43 eV, or 139% of their measured size. The median of three of our higher-energy boundaries stood for a polycrystal. Ours is the lowest site's energy at 0 K, while a measurement is made hot, and averages over many sites."], "members": [{"member": "Cu", "r²SCAN": -0.38, "PBEsol": -0.39, "RPBE": -0.31}, {"member": "Rh", "r²SCAN": -0.35, "PBEsol": -0.38, "RPBE": -0.34}], "agreement": {"margin": 0.05, "all methods": {"on_each_member's_sign": {"agree": 2, "disagree": 0}, "on_each_pair's_order": {"agree": 0, "disagree": 0, "too_close_to_tell": 1}}, "PBEsol against r²SCAN": {"on_each_member's_sign": {"agree": 2, "disagree": 0}, "on_each_pair's_order": {"agree": 0, "disagree": 0, "too_close_to_tell": 1}, "mean_difference": -0.02, "mean_absolute_difference_as_percent_of_the_mean_size": 5.5, "mean_absolute_difference_in_changes_between_members_as_percent_of_their_mean_size": null}, "RPBE against r²SCAN": {"on_each_member's_sign": {"agree": 2, "disagree": 0}, "on_each_pair's_order": {"agree": 0, "disagree": 0, "too_close_to_tell": 1}, "mean_difference": 0.04, "mean_absolute_difference_as_percent_of_the_mean_size": 11.0, "mean_absolute_difference_in_changes_between_members_as_percent_of_their_mean_size": null}}}, {"quantity": "change in the ideal work of separation, in eV for each guest, when the boundary is parted into two free faces, with the guest in its lowest form on or just under either face", "methods_and_checks": ["r²SCAN relaxations, from a learned potential's search, with the other methods as single points on those structures, scaled to their own lattices. They're at 0 K, with one guest in a small periodic cell. In our tests on 14 cases in metals, twice the area moved the lowest segregation energy by 0.04 eV on average (6% of the mean size, and at most 0.20 eV), and the change in the work of separation by 0.05 eV on average (5% of the mean size, and at most 0.39 eV). Harder searches on other potentials found a form over 0.05 eV lower, in the bulk or at the boundary, in none of 40 random cases, and on the faces in 1 of 40. This sort passed its lab check, of the sign of a guest's effect on cohesion in metals. Most of those measurements are loose, and the size of the change is unchecked."], "members": [{"member": "Cu", "r²SCAN": -0.93, "PBEsol": -0.9, "RPBE": -0.76}, {"member": "Rh", "r²SCAN": -1.15, "PBEsol": -1.3, "RPBE": -1.08}], "agreement": {"margin": 0.05, "all methods": {"on_each_member's_sign": {"agree": 2, "disagree": 0}, "on_each_pair's_order": {"agree": 1, "disagree": 0}}, "PBEsol against r²SCAN": {"on_each_member's_sign": {"agree": 2, "disagree": 0}, "on_each_pair's_order": {"agree": 1, "disagree": 0}, "mean_difference": -0.06, "mean_absolute_difference_as_percent_of_the_mean_size": 8.7, "mean_absolute_difference_in_changes_between_members_as_percent_of_their_mean_size": 81.8}, "RPBE against r²SCAN": {"on_each_member's_sign": {"agree": 2, "disagree": 0}, "on_each_pair's_order": {"agree": 1, "disagree": 0}, "mean_difference": 0.12, "mean_absolute_difference_as_percent_of_the_mean_size": 11.5, "mean_absolute_difference_in_changes_between_members_as_percent_of_their_mean_size": 45.5}}}]}